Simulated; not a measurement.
{"series": "The (100) films of Rh (fcc), with H on the upper face", "what_changes": "the thickness", "about": "These values are gathered from the members' own records, and the series may have further members that aren't given here. A pair of members is compared in the methods that have both. The methods disagree on it if two put it in opposite orders, each by more than any stated margin, and it's otherwise too close to tell if one is within that margin. Signs are counted likewise. A percentage is null where the mean size is within the margin. Agreement between methods doesn't show that they're right.", "quantities": [{"quantity": "the ballistic conductance per area along [011], in 1/(fΩ m²)", "methods_and_checks": ["Plane-wave DFT in VASP, for perfect, free-standing cuts through the crystal, relaxed in r²SCAN, and scaled to each other method's lattice. The cover has one atom in every 2 repeats of the bare film, or 6.9 per nm². It's perfectly ordered, so it changes the bands but scatters nothing. Its atoms lie 3.8 Å apart, in rows that are 3.8 Å apart and run at 45° to [011] and 0° to [001]. Sizes are nominal. The ballistic conductance counts the open channels at 300 K, and isn't a resistivity. It hasn't been checked against measurements."], "members": [{"member": "0.76 nm, of Rh8H", "note": "It has moments in r²SCAN, unlike the bulk in these runs. r²SCAN tends to overestimate a metal's moments, so they may be too large or spurious. The methods differ by over half on the largest moment, which is part of their spread.", "r²SCAN": 1.47, "PBEsol": 1.88, "RPBE": 1.8}, {"member": "1.14 nm, of Rh12H", "r²SCAN": 1.43, "PBEsol": 1.43, "RPBE": 1.39}], "agreement": {"margin": 0.07, "all methods": {"on_each_member's_sign": {"agree": 2, "disagree": 0}, "on_each_pair's_order": {"agree": 0, "disagree": 0, "too_close_to_tell": 1}}, "PBEsol against r²SCAN": {"on_each_member's_sign": {"agree": 2, "disagree": 0}, "on_each_pair's_order": {"agree": 0, "disagree": 0, "too_close_to_tell": 1}, "mean_difference": 0.205, "mean_absolute_difference_as_percent_of_the_mean_size": 14.1, "mean_absolute_difference_in_changes_between_members_as_percent_of_their_mean_size": null}, "RPBE against r²SCAN": {"on_each_member's_sign": {"agree": 2, "disagree": 0}, "on_each_pair's_order": {"agree": 0, "disagree": 0, "too_close_to_tell": 1}, "mean_difference": 0.145, "mean_absolute_difference_as_percent_of_the_mean_size": 12.8, "mean_absolute_difference_in_changes_between_members_as_percent_of_their_mean_size": null}}}, {"quantity": "the ballistic conductance per area along [001], in 1/(fΩ m²)", "methods_and_checks": ["Plane-wave DFT in VASP, for perfect, free-standing cuts through the crystal, relaxed in r²SCAN, and scaled to each other method's lattice. The cover has one atom in every 2 repeats of the bare film, or 6.9 per nm². It's perfectly ordered, so it changes the bands but scatters nothing. Its atoms lie 3.8 Å apart, in rows that are 3.8 Å apart and run at 45° to [011] and 0° to [001]. Sizes are nominal. The ballistic conductance counts the open channels at 300 K, and isn't a resistivity. It hasn't been checked against measurements."], "members": [{"member": "0.76 nm, of Rh8H", "note": "It has moments in r²SCAN, unlike the bulk in these runs. r²SCAN tends to overestimate a metal's moments, so they may be too large or spurious. The methods differ by over half on the largest moment, which is part of their spread.", "r²SCAN": 1.58, "PBEsol": 2.0, "RPBE": 1.91}, {"member": "1.14 nm, of Rh12H", "r²SCAN": 1.52, "PBEsol": 1.52, "RPBE": 1.48}], "agreement": {"margin": 0.07, "all methods": {"on_each_member's_sign": {"agree": 2, "disagree": 0}, "on_each_pair's_order": {"agree": 0, "disagree": 0, "too_close_to_tell": 1}}, "PBEsol against r²SCAN": {"on_each_member's_sign": {"agree": 2, "disagree": 0}, "on_each_pair's_order": {"agree": 0, "disagree": 0, "too_close_to_tell": 1}, "mean_difference": 0.21, "mean_absolute_difference_as_percent_of_the_mean_size": 13.5, "mean_absolute_difference_in_changes_between_members_as_percent_of_their_mean_size": null}, "RPBE against r²SCAN": {"on_each_member's_sign": {"agree": 2, "disagree": 0}, "on_each_pair's_order": {"agree": 0, "disagree": 0, "too_close_to_tell": 1}, "mean_difference": 0.145, "mean_absolute_difference_as_percent_of_the_mean_size": 11.9, "mean_absolute_difference_in_changes_between_members_as_percent_of_their_mean_size": null}}}, {"quantity": "the adsorption energy over half a molecule, in eV", "methods_and_checks": ["Plane-wave DFT in VASP, for perfect, free-standing cuts through the crystal, relaxed in r²SCAN, and scaled to each other method's lattice. The cover has one atom in every 2 repeats of the bare film, or 6.9 per nm². It's perfectly ordered, so it changes the bands but scatters nothing. Its atoms lie 3.8 Å apart, in rows that are 3.8 Å apart and run at 45° to [011] and 0° to [001]. Sizes are nominal. The ballistic conductance counts the open channels at 300 K, and isn't a resistivity. It hasn't been checked against measurements."], "members": [{"member": "0.76 nm, of Rh8H", "note": "It has moments in r²SCAN, unlike the bulk in these runs. r²SCAN tends to overestimate a metal's moments, so they may be too large or spurious. The methods differ by over half on the largest moment, which is part of their spread.", "r²SCAN": -0.6, "PBEsol": -0.75, "RPBE": -0.41}, {"member": "1.14 nm, of Rh12H", "r²SCAN": -0.6, "PBEsol": -0.7, "RPBE": -0.37}], "agreement": {"margin": 0.03, "all methods": {"on_each_member's_sign": {"agree": 2, "disagree": 0}, "on_each_pair's_order": {"agree": 0, "disagree": 0, "too_close_to_tell": 1}}, "PBEsol against r²SCAN": {"on_each_member's_sign": {"agree": 2, "disagree": 0}, "on_each_pair's_order": {"agree": 0, "disagree": 0, "too_close_to_tell": 1}, "mean_difference": -0.125, "mean_absolute_difference_as_percent_of_the_mean_size": 20.8, "mean_absolute_difference_in_changes_between_members_as_percent_of_their_mean_size": null}, "RPBE against r²SCAN": {"on_each_member's_sign": {"agree": 2, "disagree": 0}, "on_each_pair's_order": {"agree": 0, "disagree": 0, "too_close_to_tell": 1}, "mean_difference": 0.21, "mean_absolute_difference_as_percent_of_the_mean_size": 35.0, "mean_absolute_difference_in_changes_between_members_as_percent_of_their_mean_size": null}}}]}